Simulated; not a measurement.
{"formula": "Sr9Ge3N2", "space_group": "P-3m1", "property": "Bader charges", "method": {"name": "r²SCAN, with Bader's analysis of the density", "program": "our DFT code", "known_error": "In our tests on over 100 crystals, our DFT code's and VASP's mean charges of an element differed by 0.01 e in the median, and by about 0.3 e at most, in perchlorates, where our DFT code's match a calculation with all the electrons."}, "notes": ["Sites are numbered by element in the order of the structure's list, and are given only where an element's atoms differ by 0.05 e or more.", "A Bader charge is not an oxidation state: in a salt it's usually smaller, and in an alloy it also counts how the atoms share the space.", "Our own script averages the atoms' charges, and gives any maximum of the density on a bond between two like atoms of a non-metal or metalloid to those atoms.", "Electrons between the atoms, as in an electride, count as an atom's unless the density has a maximum there.", "The remaining notes are on the crystal's structure and ground state.", "r²SCAN can give a metal moments that are too large, or that the real one lacks, and can choose the wrong order."], "values": {"mean_charges_e": {"Sr": 1.26, "Ge": -2.33, "N": -1.99}, "charges_of_unlike_sites_e": {"Sr1": 1.34, "Sr2": 1.23}, "mean_basin_volumes_Å3": {"Sr": 22.2, "Ge": 55.2, "N": 19.0}, "electrons_outside_the_atoms_per_formula_unit": 0.42}, "structure": {"cell": {"a": 7.279, "c": 8.94}, "sites": [["Sr", "3e", 0.5, 0, 0], ["Sr", "6i", 0.1729, 0.8271, 0.3246], ["Ge", "1a", 0, 0, 0], ["Ge", "2d", "1/3", "2/3", 0.6616], ["N", "2d", "1/3", "2/3", 0.1719]], "relaxed_in": "r²SCAN", "starting_structure": "a guess, made by putting other elements into a known structure and scaling its cell"}, "ground_state": {"method": "r²SCAN", "program": "our DFT code", "energy_above_hull_meV_per_atom": 33, "magnetic_order": "ferromagnetic"}, "notes_on_the_results": {"notes": ["The density has maxima away from the nuclei, whose 0.42 electrons per formula unit belong to no atom."]}, "run_times": {"this_property": ["Our DFT code, r²SCAN single point with Bader charges (14 atoms, 288 k-points, spin-polarised): 51 s on 16 vCPUs (AMD EPYC)."]}}